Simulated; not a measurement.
{"material": "P6₃/mmc Ti(0001) on F-43m TiPtSn(110)", "family": "metals on semiconductors and insulators", "design": {"substrate": "TiPtSn", "film": "Ti", "fit": 1}, "method": "One abrupt interface between two stoichiometric slabs in vacuum, at 0 K, with the film strained to the substrate. Indices are on the axes of each space group's standard setting. Each crystal was relaxed beforehand in r²SCAN+rVV10 in VASP. The learned potential PET-MAD ranked its faces and endings, and with D3 chose the arrangement, and but for magnetic metals and some other magnets set the film's thinning and inner displacements and each slab's far face, which DFT holds as they are. r²SCAN+rVV10 in our DFT code (PAW, 480 eV, dipole correction) relaxed up to 6 Å on each side of the interface, and the same atoms of each slab alone, for up to three pairs of endings. The values are those of the pair with the highest work of separation less the cost of its two cuts, which is the potential's less what the bare slabs gain in DFT. Band edges are those of the unstrained bulk crystals in HSE06, plus any spin–orbit shift from r²SCAN in VASP, lined up by the atoms' potentials in each slab's middle, and followed to the interface along any field there.", "check_against_measurements": {"summary": "The barriers were compared with published measurements on 249 pairs, whatever face was measured and with a pair's two barriers related by its measured gap, and were 0.45 eV off for electrons and 0.53 for holes (root mean square), with the largest misses on wide gaps. Their differences between two substrates under one metal beat predicting none, though for electrons only narrowly without the gaps of over 5 eV, but those between two metals on one substrate didn't: they were 0.44 eV off against 0.38, though 70% of those measured at 0.2 eV or more had the right sign. The works were compared with those of 62 pairs, mostly from liquid drops on ceramics or glass and then raised by 28% (the median by which the solid metals' calculated surface energies exceed their liquids' measured surface tensions), and were 0.76 J/m² too high on average, most of all on nitrides, SiC and diamond, and their differences were worse than predicting none (1.04 against 0.54 J/m²). The dipole is unchecked. Where two metals' barriers were calculated to differ by 0.65 eV or more, the measured difference was typically a third of that, so a ranking of metals is the calculation's, and may not hold in real contacts. The 25 electron barriers that were calculated at 0.6 eV or less, with 1.5 eV or more for holes, were 0.5 eV too low on average. About a fifth of the library was added after this comparison: most of its magnets, ordered alloys and semimetals, every crystal of over 24 atoms, and those with Pr, Nd or a noble gas. Eleven electron barriers with those metals, seven of them Cr's, were then 0.77 eV off, or 0.43 without Cr on BN, which was 2.2 eV too low. Three more were stopped unfinished.", "properties": {"electron barrier": {"bar": "missed, with an error in a change of substrate of 0.63 eV, against a bar of 0.40 and 1.31 for predicting no change", "least_change_taken_as_resolved": "0.65 eV"}, "hole barrier": {"bar": "missed, with an error in a change of substrate of 0.80 eV, against a bar of 0.40 and 1.71 for predicting no change", "least_change_taken_as_resolved": "0.8 eV"}}, "failed": {"a barrier's change between two metals on one substrate": "an error of 0.44 eV, against a bar of 0.40 and 0.38 for predicting no change", "work of separation": "an error in a change of 1.04 J/m², against a bar of 0.45 and 0.54 for predicting no change"}}, "known_limit": "Against measurements of liquid metals on crystals with a gap, this method's works of separation did worse than predicting no change. They are those of ideal, clean faces, and can be many times the measured ones, above all on diamond, SiC and nitrides. Our DFT code often warns that a k-mesh, which is shifted off Γ, lacks the crystal's symmetry. For 107 bulk crystals with that warning, the HSE06 gaps were within 0.1 eV of VASP's. Its effect on the slabs is untested.", "warnings": ["Nothing tests how far the two crystals would react in time, or whether this interface could be grown. Other faces, endings or oxygen contents can give very different values."], "caution": "Some of these results are doubtful; see the notes after them.", "substrate": {"formula": "TiPtSn", "space_group": "F-43m", "lattice_lengths_A": [6.178, 6.178, 6.178], "face": "(110)", "cells_in_the_ending": 1, "outer_planes_before_relaxing": "TiPtSn, TiPtSn at 2.2 Å", "on_the_relaxed_bare_face": "each element's outermost atom lies at a depth of 0.0 Å for Sn, 0.4 Å for Ti and 0.4 Å for Pt", "hse06_gap_eV": 1.21, "r2scan_rvv10_gap_without_spin_orbit_coupling_eV": 0.99, "spin_orbit_coupling_included": true, "bare_ionisation_energy_eV": 4.86, "bare_electron_affinity_eV": 3.66}, "film": {"formula": "Ti", "space_group": "P6_3/mmc", "lattice_lengths_A": [2.93, 2.93, 4.638], "face": "(0001)", "cells_in_the_ending": 1, "outer_planes_before_relaxing": "Ti, Ti at 2.3 Å", "note": "The lattice lengths are the unstrained crystal's, and the bare levels the strained film's.", "bare_work_function_eV": 4.7}, "fit": "11 cells of Ti(0001) on 3 of TiPtSn(110), with [5-4-10] along [1-1-2], in 81.0 Å² and 154 atoms; the film is strained by +2.8% and −3.6% in the plane and −0.2% along its normal", "values": {"electron_barrier_eV": 0.7, "hole_barrier_eV": 0.51, "work_of_separation_J_per_m2": 3.95, "shortest_distance_across_A": 2.67, "interface_dipole_eV": 0.34}, "standard_errors": {}, "definitions": {"electron_barrier_eV": "The substrate's conduction edge less the Fermi level.", "hole_barrier_eV": "The Fermi level less the substrate's valence edge.", "work_of_separation_J_per_m2": "The energy to part the interface into two relaxed slabs, with the film still strained.", "shortest_distance_across_A": "The shortest distance between an atom of the substrate and one of the film.", "interface_dipole_eV": "How far joining raises the film's levels against the substrate's, from where a common vacuum level puts them."}, "search": ["the learned potential PET-MAD, with D3's dispersion, relaxed 32 placings, and has a work of separation of 4.21 J/m² for this one", "TiPtSn ends, before relaxing and in one cell of its face, in TiPtSn, TiPtSn at 2.2 Å", "Ti ends, before relaxing and in one cell of its face, in Ti, Ti at 2.3 Å"], "other_endings": [], "bonding": "shortest distance across 2.67 Å (Ti–Pt, the film's atom first); contacts within 1.17 times their covalent radii and 0.7 Å of both atoms' shortest: Ti–Pt 11.1 per nm² at 2.67–3.36 Å, Ti–Ti 11.1 per nm² at 2.73–3.41 Å, Ti–Sn 12.3 per nm² at 2.78–3.39 Å", "structure": {"cell_A": [[4.369, 6.178, 0.0], [-8.738, 6.178, 0.0], [0.0, 0.0, 48.0]], "symbols": "Ti Pt Sn Ti Pt Sn Ti Pt Sn Ti Pt Sn Ti Pt Sn Ti Pt Sn Ti Pt Sn Ti Pt Sn Ti Pt Sn Ti Pt Sn Ti Pt Sn Ti Pt Sn Ti Pt Sn Ti Pt Sn Ti Pt Sn Ti Pt Sn Ti Pt Sn Ti Pt Sn Ti Pt Sn Ti Pt Sn Ti Pt Sn Ti Pt Sn Ti Pt Sn Ti Pt Sn Ti Pt Sn Ti Pt Sn Ti Pt Sn Ti Pt Sn Ti Pt Sn Ti Pt Sn Ti Pt Sn Ti Pt Sn Ti Pt Sn Ti Ti Ti Ti Ti Ti Ti Ti Ti Ti Ti Ti Ti Ti Ti Ti Ti Ti Ti Ti Ti Ti Ti Ti Ti Ti Ti Ti Ti Ti Ti Ti Ti Ti Ti Ti Ti Ti Ti Ti Ti Ti Ti Ti Ti Ti Ti Ti Ti Ti Ti Ti Ti Ti Ti", "substrate_atoms": 99, "positions_from_the_learned_potential_A": [[0.0, 6.03, 7.62], [-2.18, 10.73, 7.62], [-4.36, 9.09, 7.26], [-2.18, 9.26, 9.62], [-4.37, 7.71, 9.66], [-2.18, 6.2, 9.69], [-4.37, 6.18, 11.85], [-2.19, 10.81, 11.84], [-0.0, 9.26, 11.83], [-2.18, 9.27, 14.01], [-0.0, 7.72, 14.01], [-2.18, 6.18, 14.01], [-4.37, 12.36, 16.19], [-2.18, 10.81, 16.19], [-4.37, 9.27, 16.19], [-2.18, 9.27, 18.38], [-4.37, 7.72, 18.38], [-2.18, 6.18, 18.38], [-4.37, 6.18, 20.56], [-2.18, 10.81, 20.56], [-4.37, 9.27, 20.56], [-2.18, 9.27, 22.75], [-4.37, 7.72, 22.75], [-2.18, 6.18, 22.75], [-4.37, 6.18, 24.93], [-2.2, 10.82, 24.93], [-4.37, 9.28, 24.91], [-2.2, 9.27, 27.14], [-4.38, 7.7, 27.04], [-2.18, 6.16, 27.1], [-4.33, 6.06, 29.21], [-2.25, 10.8, 29.37], [-4.49, 9.12, 29.28], [-4.37, 6.03, 7.62], [2.19, 4.55, 7.62], [0.0, 2.91, 7.26], [-6.55, 9.26, 9.62], [-0.0, 1.53, 9.66], [-6.55, 6.2, 9.69], [-4.37, 12.36, 11.85], [2.18, 4.63, 11.84], [-4.37, 9.26, 11.83], [2.18, 3.09, 14.01], [-4.37, 7.72, 14.01], [-6.55, 6.18, 14.01], [0.0, 6.18, 16.19], [2.18, 4.63, 16.19], [0.0, 3.09, 16.19], [2.18, 3.09, 18.38], [0.0, 1.54, 18.38], [-6.55, 6.18, 18.38], [0.0, 0.0, 20.56], [2.18, 4.63, 20.56], [0.0, 3.09, 20.56], [-6.55, 9.27, 22.75], [0.0, 1.54, 22.75], [-6.55, 6.18, 22.75], [0.01, 0.02, 24.93], [2.19, 4.63, 24.92], [-0.0, 3.11, 24.9], [2.18, 3.11, 27.09], [0.01, 1.58, 27.06], [-6.56, 6.15, 27.13], [-0.01, 0.02, 29.25], [2.19, 4.7, 29.33], [0.05, 2.92, 29.37], [-4.37, 12.21, 7.62], [-2.18, 4.55, 7.62], [0.0, 9.09, 7.26], [-2.18, 3.08, 9.62], [-0.0, 7.71, 9.66], [2.18, 6.2, 9.69], [0.0, 6.18, 11.85], [-2.19, 4.63, 11.84], [-0.0, 3.09, 11.83], [-2.18, 3.09, 14.01], [-0.0, 1.54, 14.01], [2.18, 6.18, 14.01], [-4.37, 6.18, 16.19], [-2.18, 4.63, 16.19], [0.0, 9.27, 16.19], [-2.18, 3.09, 18.38], [0.0, 7.72, 18.38], [2.18, 6.18, 18.38], [0.0, 6.18, 20.56], [-2.18, 4.63, 20.56], [0.0, 9.27, 20.56], [-2.18, 3.09, 22.75], [0.0, 7.72, 22.75], [2.18, 6.18, 22.75], [0.0, 6.19, 24.92], [-2.19, 4.63, 24.93], [-4.38, 3.12, 24.9], [-2.18, 3.11, 27.12], [0.0, 7.74, 27.04], [2.2, 6.19, 27.08], [0.05, 6.13, 29.17], [-2.12, 4.66, 29.37], [-0.01, 9.15, 29.29], [-0.71, 7.18, 40.74], [0.93, 7.32, 38.57], [-0.66, 7.2, 36.21], [0.99, 7.38, 33.84], [-0.59, 7.32, 31.65], [-1.11, 9.99, 40.74], [-3.84, 3.95, 38.57], [-1.05, 10.01, 36.21], [-3.79, 3.92, 33.88], [-5.47, 3.96, 31.7], [-3.09, 5.49, 40.74], [-1.46, 5.64, 38.57], [-3.04, 5.51, 36.21], [-1.42, 5.71, 33.92], [-3.07, 5.57, 31.73], [-3.89, 11.11, 40.74], [-6.62, 5.08, 38.57], [-3.83, 11.13, 36.21], [-6.71, 5.11, 33.86], [-3.98, 11.06, 31.59], [-5.87, 6.62, 40.74], [-4.24, 6.76, 38.57], [-5.82, 6.64, 36.21], [-4.31, 6.72, 33.9], [-5.95, 6.59, 31.53], [-3.49, 8.3, 40.74], [-1.85, 8.45, 38.57], [-3.44, 8.32, 36.21], [-1.88, 8.46, 33.91], [-3.47, 8.23, 31.68], [2.07, 6.05, 40.74], [3.71, 6.2, 38.57], [2.12, 6.07, 36.21], [3.67, 6.16, 33.96], [2.08, 6.16, 31.53], [0.08, 1.56, 40.74], [-7.02, 7.88, 38.57], [0.14, 1.58, 36.21], [-6.97, 7.89, 33.92], [0.1, 1.45, 31.81], [-6.27, 9.42, 40.74], [-4.63, 9.57, 38.57], [-6.22, 9.44, 36.21], [-4.66, 9.54, 33.87], [-6.39, 9.39, 31.55], [-2.7, 2.68, 40.74], [-1.06, 2.83, 38.57], [-2.64, 2.7, 36.21], [-1.05, 2.9, 33.86], [-2.53, 2.8, 31.46], [-0.31, 4.37, 40.74], [1.32, 4.51, 38.57], [-0.26, 4.39, 36.21], [1.35, 4.54, 33.85], [-0.24, 4.57, 31.6]], "relaxed_positions_A": [[0.0, 6.03, 7.62], [-2.18, 10.73, 7.62], [-4.36, 9.09, 7.26], [-2.18, 9.26, 9.62], [-4.37, 7.71, 9.66], [-2.18, 6.2, 9.69], [-4.37, 6.18, 11.85], [-2.19, 10.81, 11.84], [0.0, 9.26, 11.83], [-2.18, 9.27, 14.01], [0.0, 7.72, 14.01], [-2.18, 6.18, 14.01], [-4.37, 12.36, 16.19], [-2.18, 10.81, 16.19], [-4.37, 9.27, 16.19], [-2.18, 9.27, 18.38], [-4.37, 7.72, 18.38], [-2.18, 6.18, 18.38], [-4.37, 6.18, 20.56], [-2.18, 10.81, 20.56], [-4.37, 9.27, 20.56], [-2.18, 9.27, 22.75], [-4.37, 7.72, 22.75], [-2.18, 6.18, 22.75], [-4.37, 6.18, 24.93], [-2.19, 10.82, 24.94], [-4.37, 9.28, 24.91], [-2.2, 9.28, 27.13], [-4.37, 7.7, 27.06], [-2.16, 6.18, 27.12], [-4.33, 6.03, 29.22], [-2.22, 10.82, 29.4], [-4.47, 9.15, 29.28], [-4.37, 6.03, 7.62], [2.19, 4.55, 7.62], [0.0, 2.91, 7.26], [-6.55, 9.26, 9.62], [-0.0, 1.53, 9.66], [-6.55, 6.2, 9.69], [-4.37, 12.36, 11.85], [2.18, 4.63, 11.84], [-4.37, 9.26, 11.83], [2.18, 3.09, 14.01], [-4.37, 7.72, 14.01], [-6.55, 6.18, 14.01], [0.0, 6.18, 16.19], [2.18, 4.63, 16.19], [0.0, 3.09, 16.19], [2.18, 3.09, 18.38], [0.0, 1.54, 18.38], [-6.55, 6.18, 18.38], [0.0, 0.0, 20.56], [2.18, 4.63, 20.56], [0.0, 3.09, 20.56], [-6.55, 9.27, 22.75], [0.0, 1.54, 22.75], [-6.55, 6.18, 22.75], [0.01, 0.01, 24.93], [2.19, 4.64, 24.92], [-0.0, 3.11, 24.91], [2.18, 3.09, 27.08], [0.01, 1.58, 27.07], [-6.57, 6.16, 27.15], [-0.03, 0.0, 29.27], [2.19, 4.71, 29.34], [0.05, 2.9, 29.38], [-4.37, 12.21, 7.62], [-2.18, 4.55, 7.62], [0.0, 9.09, 7.26], [-2.18, 3.08, 9.62], [-0.0, 7.71, 9.66], [2.18, 6.2, 9.69], [0.0, 6.18, 11.85], [-2.19, 4.63, 11.84], [0.0, 3.09, 11.83], [-2.18, 3.09, 14.01], [0.0, 1.54, 14.01], [2.18, 6.18, 14.01], [-4.37, 6.18, 16.19], [-2.18, 4.63, 16.19], [0.0, 9.27, 16.19], [-2.18, 3.09, 18.38], [0.0, 7.72, 18.38], [2.18, 6.18, 18.38], [0.0, 6.18, 20.56], [-2.18, 4.63, 20.56], [0.0, 9.27, 20.56], [-2.18, 3.09, 22.75], [0.0, 7.72, 22.75], [2.18, 6.18, 22.75], [0.0, 6.19, 24.93], [-2.18, 4.64, 24.94], [-4.37, 3.11, 24.91], [-2.18, 3.12, 27.14], [0.02, 7.74, 27.06], [2.21, 6.2, 27.08], [0.07, 6.07, 29.18], [-2.12, 4.67, 29.39], [-0.03, 9.14, 29.32], [-0.75, 7.18, 40.76], [0.89, 7.33, 38.59], [-0.7, 7.2, 36.24], [1.0, 7.35, 33.87], [-0.64, 7.25, 31.7], [-1.15, 9.99, 40.76], [-3.88, 3.96, 38.59], [-1.09, 10.01, 36.24], [-3.79, 3.88, 33.91], [-5.49, 3.93, 31.75], [-3.13, 5.49, 40.76], [-1.5, 5.64, 38.59], [-3.08, 5.51, 36.24], [-1.39, 5.66, 33.93], [-3.08, 5.56, 31.78], [-3.93, 11.11, 40.76], [-6.66, 5.08, 38.59], [-3.87, 11.13, 36.24], [-6.73, 5.1, 33.9], [-3.96, 11.09, 31.64], [-5.91, 6.62, 40.76], [-4.28, 6.76, 38.59], [-5.86, 6.64, 36.24], [-4.32, 6.69, 33.93], [-5.92, 6.59, 31.6], [-3.53, 8.3, 40.76], [-1.89, 8.45, 38.59], [-3.48, 8.32, 36.24], [-1.89, 8.41, 33.91], [-3.53, 8.21, 31.72], [2.03, 6.06, 40.76], [3.67, 6.2, 38.59], [2.08, 6.08, 36.24], [3.69, 6.13, 33.97], [2.09, 6.11, 31.62], [0.04, 1.56, 40.76], [-7.06, 7.89, 38.59], [0.1, 1.58, 36.24], [-6.95, 7.87, 33.92], [0.08, 1.46, 31.83], [-6.31, 9.43, 40.76], [-4.67, 9.57, 38.59], [-6.26, 9.45, 36.24], [-4.68, 9.55, 33.89], [-6.36, 9.44, 31.58], [-2.74, 2.69, 40.76], [-1.1, 2.83, 38.59], [-2.68, 2.71, 36.24], [-1.1, 2.88, 33.88], [-2.57, 2.76, 31.53], [-0.35, 4.37, 40.76], [1.28, 4.52, 38.59], [-0.3, 4.39, 36.24], [1.31, 4.49, 33.89], [-0.25, 4.51, 31.64]], "largest_force_eV_per_A": 0.039}, "notes_on_the_results": {"warnings": ["Alone, the slab of TiPtSn has states deep in its gap, as a face that isn't fully reconstructed does. Its bare levels, the dipole and the work may therefore be far from a real surface's, and so may the line-up where the crystals hardly bond."]}, "run_times": ["structure search with the learned potential PET-MAD and D3 (154 atoms): 163 s on 16 vCPUs (Intel Xeon).", "r²SCAN+rVV10 potentials and edges of a bulk crystal in our DFT code (3 atoms): 5 s on 16 vCPUs (AMD EPYC).", "HSE06 band edges of a bulk crystal in our DFT code (3 atoms): 8 s on 16 vCPUs (AMD EPYC).", "r²SCAN+rVV10 relaxation of a slab in our DFT code, 3 runs (55 to 154 atoms): 55 to 791 s each on 16 vCPUs (AMD EPYC).", "r²SCAN+rVV10 single point of a slab in our DFT code (154 atoms): 411 s on 60 vCPUs (Intel Xeon).", "r²SCAN+rVV10 single point of a slab in our DFT code, 2 runs (55 to 99 atoms): 67 to 79 s each on 16 vCPUs (AMD EPYC)."]}